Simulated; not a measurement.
{"formula": "K2Ti(OH)6", "space_group": "R-3", "property": "effective masses", "method": {"name": "r²SCAN+rVV10 without spin–orbit coupling or phonons, as the bare bands' conductivity masses, averaged over each edge's carriers at 300 K", "program": "The DFT code and BoltzTraP2 26.3.1"}, "notes": ["A carrier's mass is the harmonic mean over directions.", "The distance to the next band is the least at one k-point, among the states within 0.1 eV of the edge.", "A density-of-states mass gives the effective density of states at 300 K, and can lie under the conductivity mass where a band isn't parabolic.", "Values are capped at 50 mₑ. A heavier mass is only rough, and the interpolation's noise can make it far too light.", "Coordinates of k are in the reciprocal axes of the conventional cell.", "The remaining notes are on the crystal's structure and ground state.", "In a wide-gap oxide of Ti, V, Nb, Ta, Mo or W, the gap in r²SCAN+rVV10 is typically 0 to 15% below the measured edge of absorption, by our tests."], "caution": "Some of these results are doubtful; see the notes after them.", "values": {"electron_mass_mₑ": "over 50", "electron_masses_by_direction_mₑ": {"in the ab plane": "over 50", "along c": "over 50"}, "electron_density_of_states_mass_mₑ": 41, "effective_density_of_conduction_states_at_300_K_per_cm3": 6.5e+21, "conduction_bottom_at": "zone-boundary point k = (0.5, 0, 0.5)", "distance_to_the_next_conduction_band_eV": 0.29, "hole_mass_mₑ": 6.2, "hole_masses_by_direction_mₑ": {"in the ab plane": 7.2, "along c": 4.8}, "hole_density_of_states_mass_mₑ": 5.7, "effective_density_of_valence_states_at_300_K_per_cm3": 3.4e+20, "valence_top_at": "zone-boundary point k = (0, 0, 1.5)", "distance_to_the_next_valence_band_eV": 0.31}, "structure": {"cell": {"a": 6.386, "c": 14.092}, "sites": [["K", "6c", 0, 0, 0.3477], ["Ti", "3a", 0, 0, 0], ["O", "18f", -0.0217, 0.2423, 0.0801], ["H", "18f", -0.0034, 0.7679, 0.8529]], "relaxed_in": "r²SCAN+rVV10", "starting_structure": "a guess, made by putting other elements into a known structure and scaling its cell"}, "ground_state": {"method": "r²SCAN+rVV10", "program": "dft", "energy_above_hull_meV_per_atom": 61, "magnetic_order": "none"}, "notes_on_the_results": {"notes": ["The conduction band comes within 0.02 eV of its bottom at the zone-boundary point k = (0, 0, 1.5) too.", "Electrons, whose edge lies at the zone-boundary point k = (0.5, 0, 0.5): 180 mₑ in the ab plane and 63 along c, with a harmonic mean of 110. Their band comes within 0.02 eV of that edge at the zone-boundary point k = (0, 0, 1.5), where the gap counts as direct. Their density-of-states mass, with all bands and valleys, is 40.7 mₑ. At the edge's own wavevector, the next band lies 0.29 eV higher. Among the states within 0.1 eV of the edge, that vertical distance is no smaller."], "on_the_method": {"known_error": "We have no test on bands as narrow as its electrons' and holes', whose masses depend strongly on the functional, and whose real carriers often hop as small polarons."}}, "run_times": {"this_property": ["r²SCAN+rVV10 single point with band energies, 4 runs (15 atoms, 4×4×4 k-mesh): from 5 s (bands at 60 k-points) to 18 s (bands at 172 k-points) on 16 vCPUs, summing to 38 s.", "BoltzTraP2, band interpolation and Boltzmann transport (15 atoms, 6 bands, 196 irreducible k-points): 7 s on 4 vCPUs (AMD EPYC).", "Together these used 11 vCPU-minutes."]}}